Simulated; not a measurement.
{"material": "amorphous Si₄₉Al₄₃Ta₈ oxynitride with 30% N", "family": "silicate, aluminate and oxynitride glasses", "design": {"Al": 43, "Mg": 0, "Sr": 0, "La": 0, "Y": 0, "Sc": 0, "Ta": 8, "Ti": 0, "nitrogen": 30}, "nominal_atomic_percent": {"Si": 18.94, "Al": 16.62, "Ta": 3.09, "O": 42.94, "N": 18.4}, "method": "One small cell of this glass, which a learned potential quenched from the melt. r²SCAN in the DFT code relaxed the atoms without spin, in a cell whose volume the potential had set, and HSE06 was run on the result. A gap lies between a cell's highest filled and lowest empty levels at Γ, so tail and defect states count. The formation energy is from the elements' crystals and O₂ and N₂ molecules, with no correction. The quench is many orders of magnitude faster than any real melt's, and the glass has no hydrogen or pores, so a deposited film may be denser or lighter. This composition may crystallise, unmix or lose nitrogen when it is really melted.", "check_against_measurements": "None of these values has been checked against measurements.", "atoms_in_the_cell": {"Al": 13, "N": 15, "O": 34, "Si": 16, "Ta": 2}, "shows_crystalline_order": false, "formation_energy_ev_per_atom": -2.335, "r2scan_gap_ev": 2.459, "hse06_gap_ev": 3.457, "relaxation": {"converged": true, "steps": 6, "energy_change_ev": -0.144, "largest_force_left_ev_per_angstrom": 0.05}, "structure_from_the_learned_potential": {"cubic_cell_side_angstrom": 10.025, "positions_angstrom": {"Al": [[1.025, 6.243, 4.992], [6.678, 0.904, 8.867], [5.829, 1.557, 1.768], [2.725, 0.781, 2.493], [3.874, 1.669, 7.205], [9.008, 3.166, 9.21], [2.051, 3.945, 9.012], [4.823, 7.339, 0.447], [5.036, 6.559, 5.437], [8.972, 6.403, 9.937], [9.926, 9.031, 6.37], [9.64, 1.088, 4.623], [4.711, 9.146, 7.7]], "N": [[4.829, 1.075, 8.68], [1.784, 8.303, 9.166], [0.029, 6.611, 1.461], [7.158, 0.494, 0.822], [3.563, 3.381, 9.982], [2.395, 7.073, 4.008], [9.341, 6.321, 4.28], [3.212, 7.11, 1.351], [1.243, 7.632, 6.426], [6.168, 9.147, 4.666], [1.412, 4.652, 5.732], [4.115, 1.067, 1.406], [2.382, 5.568, 8.143], [6.009, 3.354, 1.335], [5.04, 6.893, 3.613]], "O": [[8.987, 1.086, 3.028], [9.438, 2.211, 0.803], [7.697, 5.445, 2.238], [0.325, 0.001, 7.741], [7.632, 7.524, 0.045], [9.243, 9.349, 1.007], [7.796, 2.146, 8.577], [2.962, 3.152, 7.346], [8.395, 7.898, 6.24], [9.898, 6.559, 8.522], [3.714, 4.798, 2.434], [9.904, 4.166, 2.703], [0.942, 3.976, 0.357], [1.716, 9.425, 2.133], [3.581, 0.058, 4.043], [6.536, 9.579, 7.379], [1.587, 2.145, 2.454], [5.897, 1.483, 3.482], [4.766, 8.025, 8.947], [9.768, 2.561, 5.478], [8.147, 4.7, 9.891], [0.93, 9.8, 4.985], [0.29, 3.457, 8.007], [4.102, 5.21, 5.933], [5.502, 5.598, 0.578], [8.825, 4.942, 6.469], [4.202, 8.073, 6.177], [2.212, 1.106, 9.394], [8.556, 0.16, 5.701], [4.89, 1.308, 5.888], [2.942, 9.998, 7.215], [7.719, 8.175, 2.734], [5.733, 8.414, 1.593], [6.704, 6.231, 5.679]], "Si": [[8.779, 0.825, 1.47], [6.922, 4.717, 1.021], [5.158, 0.556, 4.517], [8.285, 6.239, 5.627], [1.742, 9.868, 8.454], [0.054, 3.843, 6.375], [7.571, 8.716, 1.141], [2.801, 4.714, 6.698], [7.302, 9.194, 5.958], [6.148, 8.092, 3.223], [3.738, 1.652, 9.93], [1.38, 6.945, 8.077], [4.488, 4.177, 1.11], [3.584, 6.414, 2.868], [0.608, 3.146, 1.688], [9.268, 5.698, 2.703]], "Ta": [[1.482, 7.917, 1.095], [2.548, 8.604, 5.182]]}}, "structure_relaxed_by_dft": {"cubic_cell_side_angstrom": 10.025, "positions_angstrom": {"Al": [[1.026, 6.244, 4.991], [6.705, 0.958, 8.881], [5.835, 1.548, 1.784], [2.734, 0.778, 2.489], [3.907, 1.695, 7.203], [9.077, 3.183, 9.238], [2.045, 3.955, 9.011], [4.796, 7.365, 0.433], [5.035, 6.548, 5.415], [8.966, 6.402, 9.93], [9.94, 9.052, 6.368], [9.615, 1.089, 4.633], [4.714, 9.191, 7.714]], "N": [[4.842, 1.092, 8.688], [1.755, 8.307, 9.179], [0.029, 6.614, 1.448], [7.161, 0.486, 0.826], [3.525, 3.368, 10.004], [2.404, 7.055, 4.022], [9.352, 6.306, 4.279], [3.191, 7.145, 1.353], [1.244, 7.636, 6.437], [6.175, 9.12, 4.676], [1.412, 4.661, 5.736], [4.132, 1.032, 1.406], [2.403, 5.573, 8.148], [5.988, 3.348, 1.337], [5.03, 6.895, 3.596]], "O": [[8.965, 1.061, 3.035], [9.441, 2.177, 0.822], [7.673, 5.458, 2.26], [0.332, 0.012, 7.753], [7.63, 7.531, 0.04], [9.263, 9.328, 1.0], [7.847, 2.171, 8.596], [2.986, 3.169, 7.331], [8.418, 7.88, 6.254], [9.9, 6.542, 8.513], [3.681, 4.804, 2.42], [9.91, 4.172, 2.686], [0.86, 3.939, 0.298], [1.686, 9.446, 2.146], [3.581, 0.05, 4.058], [6.543, 9.563, 7.389], [1.621, 2.163, 2.429], [5.904, 1.446, 3.493], [4.754, 8.031, 8.924], [9.755, 2.571, 5.465], [8.138, 4.708, 9.911], [0.91, 9.812, 4.987], [0.311, 3.458, 7.975], [4.102, 5.211, 5.918], [5.472, 5.598, 0.6], [8.813, 4.945, 6.467], [4.188, 8.085, 6.151], [2.216, 1.087, 9.41], [8.549, 0.157, 5.737], [4.921, 1.269, 5.908], [2.957, 10.005, 7.223], [7.731, 8.213, 2.753], [5.758, 8.41, 1.583], [6.71, 6.242, 5.612]], "Si": [[8.785, 0.795, 1.472], [6.907, 4.72, 1.037], [5.165, 0.523, 4.526], [8.288, 6.232, 5.617], [1.756, 9.871, 8.446], [0.044, 3.849, 6.364], [7.567, 8.711, 1.145], [2.808, 4.724, 6.696], [7.303, 9.172, 5.97], [6.154, 8.076, 3.21], [3.736, 1.643, 9.943], [1.381, 6.929, 8.081], [4.474, 4.178, 1.105], [3.577, 6.416, 2.847], [0.602, 3.135, 1.682], [9.263, 5.703, 2.69]], "Ta": [[1.447, 7.959, 1.082], [2.555, 8.591, 5.184]]}}, "run_times": ["a learned potential's quench at 7 K/ps in LAMMPS, 4 melts to a run, 4 runs (398 to 401 atoms): 4,377 to 4,471 s each on 4 vCPUs (AMD EPYC).", "a learned potential's quench of 6 small cells in LAMMPS (80 atoms): 248 s on 4 vCPUs (AMD EPYC).", "r²SCAN relaxation, 6 runs (78 to 83 atoms): 32 to 71 s each on 16 vCPUs (AMD EPYC, Intel Xeon).", "r²SCAN single point, 6 runs (78 to 83 atoms): 8 to 21 s each on 16 vCPUs (Intel Xeon).", "HSE06 single point, 6 runs (78 to 83 atoms): 16 to 36 s each on 16 vCPUs (AMD EPYC, Intel Xeon)."]}